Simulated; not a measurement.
{"formula": "KCa2AtO6", "space_group": "R3", "property": "Bader charges", "method": {"name": "r²SCAN, with Bader's analysis of the density", "program": "our DFT code", "known_error": "In our tests on over 100 crystals, our DFT code's and VASP's mean charges of an element differed by 0.01 e in the median, and by about 0.3 e at most, in perchlorates, where our DFT code's match a calculation with all the electrons."}, "notes": ["A Bader charge is not an oxidation state: in a salt it's usually smaller, and in an alloy it also counts how the atoms share the space.", "Our own script averages the atoms' charges, and gives any maximum of the density on a bond between two like atoms of a non-metal or metalloid to those atoms.", "The values leave out spin–orbit coupling.", "The remaining notes are on the crystal's structure and ground state.", "Nearly all the compounds of At from which the hull is built are copies of like elements' compounds, so a missing competing phase is likelier than usual.", "Spin–orbit coupling, left out unless a result names it, is strong in At. In our r²SCAN tests it raised four astatides' formation energies by 0.2 eV per At atom, lowered KAtF₄'s by as much, and narrowed the astatides' gaps by up to 0.9 eV.", "The gap in r²SCAN is typically 20 to 30% too narrow, by our tests."], "values": {"mean_charges_e": {"K": 0.85, "Ca": 1.62, "At": 3.28, "O": -1.23}, "mean_basin_volumes_Å3": {"K": 18.6, "Ca": 12.7, "At": 11.6, "O": 17.0}}, "structure": {"cell": {"a": 5.893, "c": 15.731}, "sites": [["K", "3a", 0, 0, 0], ["Ca", "3a", 0, 0, 0.2135], ["Ca", "3a", 0, 0, 0.7288], ["At", "3a", 0, 0, 0.526], ["O", "9b", 0.0474, 0.3726, 0.1257], ["O", "9b", 0.0912, 0.7035, 0.2731]], "relaxed_in": "r²SCAN", "starting_structure": "a guess, made by putting other elements into another crystal's structure, with its cell estimated from like compounds, by learned potentials and a fit to DFT's volumes"}, "ground_state": {"method": "r²SCAN", "program": "our DFT code", "energy_above_hull_meV_per_atom": 39, "magnetic_order": "none"}, "run_times": {"this_property": ["Our DFT code, r²SCAN single point with Bader charges (10 atoms, 320 k-points): 45 s on 4 vCPUs (Intel Xeon)."]}}